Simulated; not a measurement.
{"material": "Fm-3m CeO₂(111) on P6₃/mmc Li₃P(0001)", "family": "junctions of semiconductors and insulators", "design": {"substrate": "Li3P", "film": "CeO2", "fit": 1}, "method": "One abrupt interface between two stoichiometric slabs in vacuum, at 0 K, with the film strained to the substrate. Indices are on the axes of each space group's standard setting. Each crystal was relaxed beforehand in r²SCAN+rVV10 in VASP. The learned potential PET-MAD ranked its faces and endings, and with D3 chose the arrangement, and but for magnetic metals and some other magnets set the film's thinning and inner displacements and each slab's far face, which DFT holds as they are. r²SCAN+rVV10 in our DFT code (PAW, 480 eV, dipole correction) relaxed up to 6 Å on each side of the interface, and the same atoms of each slab alone, for up to three pairs of endings. The values are those of the pair with the highest work of separation less the cost of its two cuts, which is the potential's less what the bare slabs gain in DFT. Band edges are those of the unstrained bulk crystals in HSE06, plus any spin–orbit shift from r²SCAN in VASP, lined up by the atoms' potentials in each slab's middle, and followed to the interface along any field there.", "check_against_measurements": {"summary": "The valence offsets were compared with published measurements on 103 pairs, whatever face was measured, and the conduction offsets on 40, many of them derived from measured gaps. They were 0.91 and 0.93 eV off (root mean square). Half of the valence offsets were within 0.38 eV, but 19 missed by over 1 eV, and the worst by 3.9 eV. Sorted afterwards, those with a face that is said to be made neutral by a partly filled plane, or with a warning of a field, did no better than predicting no change, and those with a gap of over 6 eV were about 1.2 eV off. The work and the dipole are unchecked. About a fifth of the library was added after this comparison: most of its magnets, ordered alloys and semimetals, every crystal of over 24 atoms, and those with Pr, Nd or a noble gas.", "properties": {"valence offset": {"bar": "missed, with a mean error in a change of 0.92 eV, against a bar of 0.35 and 1.76 for predicting no change", "least_change_taken_as_resolved": "0.95 eV"}, "conduction offset": {"bar": "missed, with a mean error in a change of 0.70 eV, against a bar of 0.35 and 1.42 for predicting no change", "least_change_taken_as_resolved": "0.95 eV"}}}, "warnings": ["Nothing tests how far the two crystals would react in time, or whether this interface could be grown. Other faces, endings or oxygen contents can give very different values."], "caution": "Some of these results are doubtful; see the notes after them.", "substrate": {"formula": "Li3P", "space_group": "P6_3/mmc", "lattice_lengths_A": [4.221, 4.221, 7.534], "face": "(0001)", "cells_in_the_ending": 1, "outer_planes_before_relaxing": "Li, LiP at 1.3 Å, Li at 2.5 Å", "on_the_relaxed_bare_face": "each element's outermost atom lies at a depth of 0.0 Å for Li and 1.1 Å for P", "hse06_gap_eV": 1.28, "r2scan_rvv10_gap_without_spin_orbit_coupling_eV": 1.05, "spin_orbit_coupling_included": false, "bare_ionisation_energy_eV": 3.39, "bare_electron_affinity_eV": 2.11}, "film": {"formula": "CeO2", "space_group": "Fm-3m", "lattice_lengths_A": [5.422, 5.422, 5.422], "face": "(111)", "cells_in_the_ending": 1, "outer_planes_before_relaxing": "O, Ce at 0.8 Å, O at 1.6 Å", "on_the_relaxed_bare_face": "each element's outermost atom lies at a depth of 0.0 Å for O and 0.9 Å for Ce", "note": "The lattice lengths are the unstrained crystal's, and the bare levels the strained film's.", "hse06_gap_eV": 3.48, "r2scan_rvv10_gap_without_spin_orbit_coupling_eV": 2.23, "spin_orbit_coupling_included": true, "bare_ionisation_energy_eV": 7.53, "bare_electron_affinity_eV": 4.05}, "fit": "4 cells of CeO₂(111) on 3 of Li₃P(0001), with [1-10] along [1-100], in 46.3 Å² and 144 atoms; the film is strained by −4.7% and −4.7% in the plane and +6.1% along its normal", "values": {"valence_offset_eV": -2.64, "conduction_offset_eV": -0.44, "work_of_separation_J_per_m2": 0.83, "shortest_distance_across_A": 1.9, "interface_dipole_eV": 1.5, "alignment": "staggered (type II), with the lower conduction edge in CeO₂ and the higher valence edge in Li₃P"}, "standard_errors": {"valence_offset_eV": 0.2, "conduction_offset_eV": 0.2, "interface_dipole_eV": 0.2}, "definitions": {"valence_offset_eV": "The film's valence edge less the substrate's.", "conduction_offset_eV": "The film's conduction edge less the substrate's.", "work_of_separation_J_per_m2": "The energy to part the interface into two relaxed slabs, with the film still strained.", "shortest_distance_across_A": "The shortest distance between an atom of the substrate and one of the film.", "interface_dipole_eV": "How far joining raises the film's levels against the substrate's, from where a common vacuum level puts them.", "standard_errors": "Rough allowances for tied endings, a field in a slab, charge in r²SCAN's bands or a semimetal's gap on the k-mesh. They aren't statistical, and leave out the method's own error."}, "search": ["the learned potential PET-MAD, with D3's dispersion, relaxed 32 placings, and has a work of separation of 1.05 J/m² for this one", "Li₃P ends, before relaxing and in one cell of its face, in Li, LiP at 1.3 Å, Li at 2.5 Å", "CeO₂ ends, before relaxing and in one cell of its face, in O, Ce at 0.8 Å, O at 1.6 Å"], "other_endings": [], "bonding": "shortest distance across 1.90 Å (O–Li, the film's atom first); contacts within 1.17 times their covalent radii and 0.7 Å of both atoms' shortest: O–Li 8.6 per nm² at 1.90–2.00 Å", "structure": {"cell_A": [[0.0, 7.311, 0.0], [-6.332, -3.656, 0.0], [0.0, 0.0, 56.0]], "symbols": "Li Li P Li Li Li P Li Li Li P Li Li Li P Li Li Li P Li Li Li P Li Li Li P Li Li Li P Li Li Li P Li Li Li P Li Li Li P Li Li Li P Li Li Li P Li Li Li P Li Li Li P Li Li Li P Li Li Li P Li Li Li P Li O Ce O O Ce O O Ce O O Ce O O Ce O O Ce O O Ce O O Ce O O Ce O O Ce O O Ce O O Ce O O Ce O O Ce O O Ce O O Ce O O Ce O O Ce O O Ce O O Ce O O Ce O O Ce O O Ce O O Ce O", "substrate_atoms": 72, "positions_from_the_learned_potential_A": [[-2.11, 1.22, 7.37], [-4.22, -0.0, 8.62], [-4.22, 2.44, 8.51], [-2.11, 1.22, 9.79], [-4.22, 2.44, 11.03], [-4.22, -0.0, 12.27], [-2.11, 1.22, 12.27], [-4.22, 2.44, 13.52], [-2.11, 1.22, 14.78], [-4.22, -0.0, 16.04], [-4.22, 2.44, 16.04], [-2.11, 1.22, 17.29], [-4.22, 2.44, 18.55], [-4.22, -0.0, 19.8], [-2.11, 1.22, 19.8], [-4.22, 2.44, 21.05], [-2.11, 1.22, 22.32], [-4.22, 0.0, 23.65], [-4.22, 2.44, 23.52], [-2.03, 1.25, 24.79], [-4.17, 2.16, 26.1], [-4.23, -0.01, 28.21], [-2.15, 1.16, 27.23], [-4.56, 2.9, 28.53], [-4.22, -2.44, 7.37], [-0.0, -0.0, 8.62], [-0.0, 2.44, 8.51], [-4.22, -2.44, 9.79], [-0.0, 2.44, 11.03], [0.0, 0.0, 12.27], [-4.22, -2.44, 12.27], [0.0, 2.44, 13.52], [-4.22, -2.44, 14.78], [0.0, 0.0, 16.04], [0.0, 2.44, 16.04], [-4.22, -2.44, 17.29], [0.0, 2.44, 18.55], [0.0, 0.0, 19.8], [-4.22, -2.44, 19.8], [0.0, 2.44, 21.05], [-4.22, -2.44, 22.32], [-0.0, 0.0, 23.49], [-6.33, -1.22, 23.52], [-4.23, 4.79, 24.78], [-6.12, -1.03, 26.11], [-0.01, -0.0, 26.72], [-4.26, -2.39, 27.22], [-0.25, 1.89, 28.54], [-6.33, 1.22, 7.37], [-2.11, 3.66, 8.62], [-2.11, -1.22, 8.51], [-0.0, 4.87, 9.79], [-2.11, -1.22, 11.03], [-2.11, 3.66, 12.27], [0.0, 4.87, 12.27], [-2.11, 6.09, 13.52], [0.0, 4.87, 14.78], [-2.11, 3.66, 16.04], [-2.11, 6.09, 16.04], [0.0, 4.87, 17.29], [-2.11, 6.09, 18.55], [-2.11, 3.66, 19.8], [0.0, 4.87, 19.8], [-2.11, 6.09, 21.05], [0.0, 4.87, 22.32], [-2.11, 3.66, 23.58], [-2.11, -1.22, 23.52], [-0.07, 4.93, 24.78], [-2.39, -1.14, 26.11], [-2.12, 3.65, 27.31], [-6.28, 1.22, 27.22], [-1.54, 6.15, 28.53], [-3.17, 1.8, 48.63], [-1.06, 1.8, 47.77], [-2.11, 3.63, 46.91], [-1.06, 1.81, 45.31], [-2.12, 3.64, 44.45], [-3.17, 1.81, 43.61], [-2.12, 3.64, 42.0], [-3.17, 1.81, 41.15], [-1.06, 1.81, 40.3], [-3.17, 1.81, 38.68], [-1.06, 1.81, 37.83], [-2.12, 3.64, 36.98], [-1.06, 1.81, 35.36], [-2.12, 3.64, 34.52], [-3.17, 1.82, 33.65], [-2.12, 3.64, 31.98], [-3.14, 1.79, 31.18], [-0.92, 1.82, 30.29], [-3.17, 5.46, 48.63], [-1.06, 5.46, 47.77], [-2.11, -0.02, 46.91], [-1.06, 5.46, 45.31], [-2.12, -0.02, 44.45], [-3.17, 5.46, 43.61], [-2.12, -0.02, 42.0], [-3.17, 5.46, 41.15], [-1.06, 5.47, 40.3], [-3.17, 5.46, 38.68], [-1.06, 5.46, 37.83], [-2.12, -0.02, 36.98], [-1.06, 5.47, 35.36], [-2.13, -0.02, 34.54], [-3.17, 5.46, 33.65], [-2.16, -0.01, 32.05], [-3.21, 5.45, 31.18], [-1.15, 5.59, 30.29], [-0.0, 3.63, 48.63], [-4.22, -0.02, 47.77], [-5.28, 1.81, 46.91], [-4.23, -0.02, 45.31], [-5.28, 1.81, 44.45], [-0.01, 3.64, 43.61], [-5.28, 1.81, 42.0], [-0.01, 3.64, 41.15], [-4.23, -0.02, 40.3], [-0.01, 3.64, 38.68], [-4.23, -0.02, 37.83], [-5.28, 1.81, 36.98], [-4.23, -0.02, 35.36], [-5.28, 1.8, 34.54], [-0.02, 3.63, 33.64], [-5.28, 1.78, 32.05], [-0.0, 3.68, 31.19], [-4.23, -0.02, 30.23], [-0.0, 7.29, 48.63], [-4.22, 3.63, 47.77], [-5.28, -1.85, 46.91], [-4.23, 3.63, 45.31], [-5.28, -1.85, 44.45], [-0.01, 7.29, 43.61], [-5.28, -1.85, 42.0], [-0.01, 7.29, 41.15], [-4.23, 3.64, 40.3], [-0.01, 7.29, 38.68], [-4.23, 3.64, 37.83], [-5.28, -1.85, 36.98], [-4.23, 3.64, 35.36], [-5.28, -1.84, 34.54], [-0.01, 7.29, 33.65], [-5.26, -1.82, 32.05], [-0.01, 7.29, 31.35], [-4.29, 3.51, 30.29]], "relaxed_positions_A": [[-2.11, 1.22, 7.37], [-4.22, -0.0, 8.62], [-4.22, 2.44, 8.51], [-2.11, 1.22, 9.79], [-4.22, 2.44, 11.03], [-4.22, 0.0, 12.27], [-2.11, 1.22, 12.27], [-4.22, 2.44, 13.52], [-2.11, 1.22, 14.78], [-4.22, 0.0, 16.04], [-4.22, 2.44, 16.04], [-2.11, 1.22, 17.29], [-4.22, 2.44, 18.55], [-4.22, 0.0, 19.8], [-2.11, 1.22, 19.8], [-4.22, 2.44, 21.05], [-2.11, 1.22, 22.32], [-4.22, -0.0, 23.64], [-4.23, 2.43, 23.55], [-2.0, 1.27, 24.79], [-4.18, 2.07, 26.09], [-4.23, -0.0, 28.31], [-2.16, 1.14, 27.26], [-4.48, 2.91, 28.58], [-4.22, -2.44, 7.37], [-0.0, -0.0, 8.62], [-0.0, 2.44, 8.51], [-4.22, -2.44, 9.79], [-0.0, 2.44, 11.03], [0.0, 0.0, 12.27], [-4.22, -2.44, 12.27], [0.0, 2.44, 13.52], [-4.22, -2.44, 14.78], [0.0, 0.0, 16.04], [0.0, 2.44, 16.04], [-4.22, -2.44, 17.29], [0.0, 2.44, 18.55], [0.0, 0.0, 19.8], [-4.22, -2.44, 19.8], [0.0, 2.44, 21.05], [-4.22, -2.44, 22.32], [-0.0, -0.0, 23.44], [-6.33, -1.22, 23.55], [-4.24, 4.74, 24.79], [-6.04, -1.0, 26.09], [-0.01, -0.0, 26.73], [-4.26, -2.38, 27.26], [-0.29, 1.96, 28.58], [-6.33, 1.22, 7.37], [-2.11, 3.66, 8.62], [-2.11, -1.22, 8.51], [-0.0, 4.87, 9.79], [-2.11, -1.22, 11.03], [-2.11, 3.66, 12.27], [0.0, 4.87, 12.27], [-2.11, 6.09, 13.52], [0.0, 4.87, 14.78], [-2.11, 3.66, 16.04], [-2.11, 6.09, 16.04], [0.0, 4.87, 17.29], [-2.11, 6.09, 18.55], [-2.11, 3.66, 19.8], [0.0, 4.87, 19.8], [-2.11, 6.09, 21.05], [0.0, 4.87, 22.32], [-2.11, 3.65, 23.53], [-2.11, -1.22, 23.55], [-0.11, 4.95, 24.79], [-2.44, -1.09, 26.09], [-2.12, 3.65, 27.21], [-6.26, 1.21, 27.26], [-1.58, 6.07, 28.58], [-3.17, 1.81, 48.73], [-1.06, 1.81, 47.87], [-2.12, 3.64, 47.02], [-1.06, 1.81, 45.41], [-2.12, 3.64, 44.55], [-3.17, 1.81, 43.71], [-2.12, 3.64, 42.1], [-3.17, 1.81, 41.25], [-1.06, 1.81, 40.4], [-3.17, 1.81, 38.78], [-1.06, 1.81, 37.93], [-2.12, 3.64, 37.08], [-1.06, 1.81, 35.46], [-2.12, 3.64, 34.62], [-3.17, 1.82, 33.74], [-2.12, 3.64, 32.1], [-3.15, 1.79, 31.31], [-0.94, 1.84, 30.37], [-3.17, 5.46, 48.73], [-1.06, 5.46, 47.87], [-2.12, -0.02, 47.02], [-1.06, 5.46, 45.41], [-2.12, -0.02, 44.55], [-3.17, 5.47, 43.71], [-2.12, -0.02, 42.1], [-3.17, 5.47, 41.25], [-1.06, 5.47, 40.4], [-3.17, 5.47, 38.78], [-1.06, 5.47, 37.93], [-2.12, -0.02, 37.08], [-1.06, 5.47, 35.46], [-2.12, -0.02, 34.62], [-3.17, 5.46, 33.74], [-2.14, -0.01, 32.14], [-3.2, 5.46, 31.31], [-1.15, 5.56, 30.37], [-0.0, 3.63, 48.73], [-4.23, -0.02, 47.87], [-5.28, 1.81, 47.02], [-4.23, -0.02, 45.41], [-5.28, 1.81, 44.55], [-0.01, 3.64, 43.71], [-5.29, 1.81, 42.1], [-0.01, 3.64, 41.25], [-4.23, -0.02, 40.4], [-0.01, 3.64, 38.78], [-4.23, -0.02, 37.93], [-5.29, 1.81, 37.08], [-4.23, -0.02, 35.46], [-5.28, 1.81, 34.62], [-0.02, 3.64, 33.74], [-5.28, 1.79, 32.14], [-0.01, 3.67, 31.31], [-4.23, -0.02, 30.3], [-0.0, 7.29, 48.73], [-4.23, 3.63, 47.87], [-5.28, -1.85, 47.02], [-4.23, 3.64, 45.41], [-5.28, -1.85, 44.55], [-0.01, 7.29, 43.71], [-5.29, -1.84, 42.1], [-0.01, 7.29, 41.25], [-4.23, 3.64, 40.4], [-0.01, 7.29, 38.78], [-4.23, 3.64, 37.93], [-5.29, -1.84, 37.08], [-4.23, 3.64, 35.46], [-5.28, -1.84, 34.62], [-0.01, 7.29, 33.74], [-5.27, -1.83, 32.14], [-0.01, 7.3, 31.39], [-4.27, 3.52, 30.37]], "largest_force_eV_per_A": 0.019}, "notes_on_the_results": {"warnings": ["In the slab of CeO₂, the elements' potentials have shifted from the bulk's by amounts that differ by 0.29 eV, and their mean places its edges.", "In r²SCAN's narrower gaps the two crystals' bands overlap, so charge that passes between them may make the offsets too small."]}, "run_times": ["structure search with the learned potential PET-MAD and D3 (144 atoms): 164 s on 16 vCPUs (Intel Xeon).", "r²SCAN+rVV10 potentials and edges of a bulk crystal in our DFT code (8 atoms): 4 s on 16 vCPUs (AMD EPYC).", "HSE06 band edges of a bulk crystal in our DFT code (8 atoms): 5 s on 16 vCPUs (AMD EPYC).", "r²SCAN+rVV10 potentials and edges of a bulk crystal in our DFT code (3 atoms): 14 s on 16 vCPUs (AMD EPYC).", "HSE06 band edges of a bulk crystal in our DFT code (3 atoms): 74 s on 16 vCPUs (AMD EPYC).", "r²SCAN+rVV10 relaxation of a slab in our DFT code, 2 runs (72 to 144 atoms): 435 to 14,786 s each on 16 vCPUs (AMD EPYC, Intel Xeon).", "r²SCAN+rVV10 single point of a slab in our DFT code, 2 runs (72 to 144 atoms): 215 to 2,049 s each on 16 vCPUs (AMD EPYC).", "r²SCAN+rVV10 relaxation of a slab in our DFT code (72 atoms): 64 s on 16 vCPUs (Intel Xeon).", "r²SCAN+rVV10 single point of a slab in our DFT code (72 atoms): 30 s on 16 vCPUs (Intel Xeon)."]}